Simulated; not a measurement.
{"formula": "PdGe4", "space_group": "P4/nbm", "property": "plasma frequency and Fermi velocity", "method": {"name": "r²SCAN+rVV10", "program": "The DFT code and BoltzTraP2 26.3.1", "known_error": "In our tests on 28 metals, its plasma frequencies missed the measured ones by 13% in the median and were mostly too high, most of all in the magnets Fe and FeSn, at 1.7 and 2.6 times the measured."}, "notes": ["BoltzTraP2 interpolated the bands from 729 irreducible k-points. The sums over the Fermi surface are at 300 K, without spin–orbit coupling. The plasma frequency is Drude's, unscreened. All electrons are taken to have one mean free path λ, which isn't calculated. Correlations that make electrons heavier are left out."], "caution": "The crystal's structure or ground state is in some doubt; see the notes after the results.", "structure": {"origin_choice": 2, "cell": {"a": 5.743, "c": 5.47}, "sites": [["Pd", "2a", 0.25, 0.25, 0], ["Ge", "8m", 0.0619, 0.9381, 0.2824]], "relaxed_in": "r²SCAN+rVV10", "starting_structure": "a guess, made by putting other elements into a structure that a learned potential had relaxed, and scaling its cell"}, "values": {"plasma_frequency_eV": 6.08, "rms_fermi_velocity_1e5_m_per_s": 8.54, "resistivity_times_mean_free_path_1e-16_ohm_m2": 12.1, "lowest_plasma_frequency_eV": 5.82, "highest_plasma_frequency_eV": 6.21, "resistivity_times_mean_free_path_along_best_axis_1e-16_ohm_m2": 11.9, "resistivity_times_mean_free_path_along_worst_axis_1e-16_ohm_m2": 12.6}, "ground_state": {"method": "r²SCAN+rVV10", "program": "dft", "energy_above_hull_meV_per_atom": 253, "magnetic_order": "none"}, "notes_on_the_results": {"notes": ["The plasma frequency is 6.21 eV in the ab plane and 5.82 along c, with a root mean square of 6.08. On their own k-mesh, these sums have 0.35 states per eV and atom at the Fermi level.", "The resistivity times λ is 11.9 × 10⁻¹⁶ Ω m² in the ab plane and 12.6 along c, with a harmonic mean of 12.1.", "The remaining notes are on the crystal's structure and ground state.", "The crystal's strongest bonds, judged by their lengths, formed layers before its relaxation, and now form a three-dimensional network.", "Another structure of this formula, one built by analogy in space group Ccce, lies 31 meV per atom below the crystal."]}, "run_times": {"this_property": ["r²SCAN+rVV10 single point with band energies, 7 runs (10 atoms, 250 k-points): from 7 s (bands at 54 k-points) to 28 s (bands at 729 k-points) on 16 vCPUs (AMD EPYC), summing to 1.7 min.", "BoltzTraP2, band interpolation and Boltzmann transport, 4 runs (10 atoms): from 11 s (6 bands, 54 irreducible k-points) to 18 s (8 bands, 294 irreducible k-points) on 4 vCPUs (AMD EPYC), summing to 62 s.", "Together these used 32 vCPU-minutes."]}}